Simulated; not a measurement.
{"title": "On GaN(0001), with three F for every four top Ga atoms, one Ga atom takes 2 acac in exchange for the surface's halide", "sort": "ligand exchange", "series": [{"series": "On fluorides and fluorinated surfaces, a metal atom takes 2 acac in exchange for the surface's halide", "what_changes": "the surface", "here": "GaN(0001), with three F for every four top Ga atoms"}, {"series": "On GaN(0001), with three F for every four top Ga atoms, one Ga atom takes 2 of an anionic ligand in exchange for the surface's halide", "what_changes": "the ligand", "here": "acac"}, {"series": "On GaN(0001), with three F for every four top Ga atoms, one Ga atom takes one acac after another", "what_changes": "their number", "here": 2}], "method": "The structures were to be converged with r²SCAN+rVV10 on a slab, in the DFT code, after any search for them with a learned potential.", "no_result": "In 144 relaxations, from the site as it was prepared, the potential found no minimum for the Ga atom with 2 acac on it, or for a state on the way to it. Most often a ligand was no longer bonded to the reacting atom.", "run_times": ["r²SCAN+rVV10 relaxation, with the learned potential PET-MAD choosing the steps, 5 runs (152 to 165 atoms): 86 to 317 s each on 16 vCPUs (AMD EPYC, Intel Xeon).", "r²SCAN+rVV10 single point, with a search for lower electronic states, 5 runs (152 to 165 atoms): 97 to 359 s each on 16 vCPUs (AMD EPYC, Intel Xeon).", "search for low forms with the learned potential PET-MAD and D3(BJ), 3 runs (152 to 165 atoms): 2,210 to 3,338 s each on 16 vCPUs (AMD EPYC, Intel Xeon).", "rev-vdW-DF2 single point, with a search for lower electronic states, 2 runs (152 to 165 atoms): 78 to 170 s each on 16 vCPUs (AMD EPYC, Intel Xeon).", "RPBE single point, with a search for lower electronic states, 2 runs (152 to 165 atoms): 84 to 164 s each on 16 vCPUs (AMD EPYC, Intel Xeon).", "HSE06-D3(BJ) single point, with a search for lower electronic states, 2 runs (152 to 165 atoms): 371 to 881 s each on 16 vCPUs (AMD EPYC, Intel Xeon).", "ωB97M-V single point, with a search for lower electronic states, 2 runs (152 to 165 atoms): 1,435 to 1,764 s each on 16 vCPUs (AMD EPYC, Intel Xeon).", "search for a molecule's low forms with the learned potential OrbMol-v2, 4 runs (2 to 29 atoms): 16 to 932 s each on 8 vCPUs (AMD EPYC).", "r²SCAN+rVV10 relaxation of a molecule in the DFT code, with the learned potential OrbMol-v2 choosing the steps, 4 runs (2 to 29 atoms): 12 to 823 s each on 16 vCPUs (AMD EPYC).", "r²SCAN+rVV10 single point of a molecule in the DFT code, with a search for lower electronic states, 3 runs (2 to 16 atoms): 32 to 53 s each on 8 vCPUs (AMD EPYC).", "rev-vdW-DF2 single point of a molecule in the DFT code, with a search for lower electronic states, 3 runs (2 to 16 atoms): 18 to 34 s each on 8 vCPUs (AMD EPYC).", "RPBE single point of a molecule in the DFT code, with a search for lower electronic states, 3 runs (2 to 16 atoms): 9 to 20 s each on 8 vCPUs (AMD EPYC).", "HSE06-D3(BJ) single point of a molecule in the DFT code, with a search for lower electronic states, 3 runs (15 to 29 atoms): 13 to 19 s each on one H200.", "ωB97M-V single point of a molecule in the DFT code, with a search for lower electronic states, 3 runs (15 to 29 atoms): 21 to 29 s each on one H200.", "HSE06-D3(BJ) single point of a molecule in the DFT code, with a search for lower electronic states (2 atoms): 19 s on 8 vCPUs (AMD EPYC).", "ωB97M-V single point of a molecule in the DFT code, with a search for lower electronic states (2 atoms): 66 s on 8 vCPUs (AMD EPYC).", "r²SCAN+rVV10 single point of a molecule in the DFT code, with a search for lower electronic states (29 atoms): 47 s on 16 vCPUs (AMD EPYC).", "rev-vdW-DF2 single point of a molecule in the DFT code, with a search for lower electronic states (29 atoms): 32 s on 16 vCPUs (AMD EPYC).", "RPBE single point of a molecule in the DFT code, with a search for lower electronic states (29 atoms): 17 s on 16 vCPUs (AMD EPYC)."]}